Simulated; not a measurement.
{"series": "Reactions with Si2H6 in the gas: exchange of ligands, by its Si–H, at a precursor's acac", "what_changes": "the precursor, which may be a fragment of one or the product of its earlier exchanges, and may never have been made", "about": "These values are gathered from the members' own records, and the series may have further members that aren't given here. A pair of members is compared in the methods that have both. The methods disagree on it if two put it in opposite orders, each by more than any stated margin, and it's otherwise too close to tell if one is within that margin. Signs are counted likewise. A percentage is null where the mean size is within the margin. Agreement between methods doesn't show that they're right.", "quantities": [{"quantity": "the reaction's enthalpy at 298 K, in kJ/mol", "methods_and_checks": ["Single points in def2-TZVPD in PySCF, on ωB97X-D3(BJ) structures (or in a few cases ωB97X-V's) that the learned potential OrbMol-v2 proposed, with harmonic thermal terms. Each is one reaction of free molecules in the gas, which was listed by rule, and the pair may react faster in another way. Against measurements on small molecules, ωB97M-V missed three of our five marks. Its reaction enthalpies are off by 7 kJ/mol on average (8%) in 27 cases with no transition metal, which passed, and by 20 (24%) in 14 with one, which missed. Its 16 rates of abstraction are off threefold on average, which passed. Its 12 other rates are off twentyfold, and their changes between like cases by 106%, which missed. The worst are its only two of transition metals: Ti(NMe2)4 with NH3 is ten million times too slow, for no known reason, and Fe(CO)4 with H2, which changes spin, 20,000 times too fast. Its 20 activation energies are off by 7 kJ/mol (42%), which missed. In that order CCSD(T), which lacks that Ti case, is off by 6%, 16%, elevenfold, eightfold and 21%. Four more cases have no calculated rate. Nearly all the rates are of silanes and germanes, and none is of Mo, W, Ru, Rh or Ir, nor of an exchange between centres, a silylation, an addition to an oxo or a transfer of O."], "members": [{"member": "Co(acac)2 + Si2H6 → CoH(acac) + CH3C(O)CHC(CH3)OSiH2SiH3 (acac is acetylacetonate, C5H7O2) (Co(acac)2 as a quartet) (CoH(acac) as a quartet)", "ωB97M-V": 152.0, "PW6B95-D3(BJ)": 155.6, "PBE0-D3(BJ)": 159.3, "r²SCAN-D4": 163.6}, {"member": "Cu(P(CH3)3)(acac) + Si2H6 → CuH(P(CH3)3) + CH3C(O)CHC(CH3)OSiH2SiH3 (acac is acetylacetonate, C5H7O2)", "ωB97M-V": 82.7, "PW6B95-D3(BJ)": 85.5, "PBE0-D3(BJ)": 91.2, "r²SCAN-D4": 102.4}, {"member": "Cu(acac)2 + Si2H6 → CuH(acac) + CH3C(O)CHC(CH3)OSiH2SiH3 (acac is acetylacetonate, C5H7O2)", "note": "Its own record has doubts.", "ωB97M-V": 109.7, "PW6B95-D3(BJ)": 115.6, "PBE0-D3(BJ)": 119.2, "r²SCAN-D4": 126.8}, {"member": "Ir(acac)(CO)2 + Si2H6 → IrH(CO)2 + CH3C(O)CHC(CH3)OSiH2SiH3 (acac is acetylacetonate, C5H7O2)", "ωB97M-V": 148.1, "PW6B95-D3(BJ)": 146.6, "PBE0-D3(BJ)": 155.2, "r²SCAN-D4": 165.2}, {"member": "Ir(acac)(cod) + Si2H6 → IrH(cod) + CH3C(O)CHC(CH3)OSiH2SiH3 (acac is acetylacetonate, C5H7O2) (cod is 1,5-cyclooctadiene, C8H12)", "ωB97M-V": 159.5, "PW6B95-D3(BJ)": 155.6, "PBE0-D3(BJ)": 161.8, "r²SCAN-D4": 170.2}, {"member": "MoO2(acac)2 + Si2H6 → MoH(O)2(acac) + CH3C(O)CHC(CH3)OSiH2SiH3 (acac is acetylacetonate, C5H7O2)", "note": "Its own record has doubts.", "ωB97M-V": 75.2, "PW6B95-D3(BJ)": 80.3, "PBE0-D3(BJ)": 82.2, "r²SCAN-D4": 101.3}, {"member": "Ni(acac)2 + Si2H6 → NiH(acac) + CH3C(O)CHC(CH3)OSiH2SiH3 (acac is acetylacetonate, C5H7O2) (Ni(acac)2 as a triplet) (NiH(acac) as a triplet)", "note": "Its own record has doubts.", "ωB97M-V": 132.6, "PW6B95-D3(BJ)": 136.0, "PBE0-D3(BJ)": 140.6, "r²SCAN-D4": 146.3}, {"member": "Pt(acac)2 + Si2H6 → PtH(acac) + CH3C(O)CHC(CH3)OSiH2SiH3 (acac is acetylacetonate, C5H7O2)", "note": "Its own record has doubts.", "ωB97M-V": 119.5, "PW6B95-D3(BJ)": 126.1, "PBE0-D3(BJ)": 134.0, "r²SCAN-D4": 153.1}, {"member": "Rh(C2H4)2(acac) + Si2H6 → RhH(C2H4)2 + CH3C(O)CHC(CH3)OSiH2SiH3 (acac is acetylacetonate, C5H7O2)", "ωB97M-V": 96.7, "PW6B95-D3(BJ)": 96.0, "PBE0-D3(BJ)": 97.0, "r²SCAN-D4": 111.1}, {"member": "Rh(acac)(cod) + Si2H6 → RhH(cod) + CH3C(O)CHC(CH3)OSiH2SiH3 (acac is acetylacetonate, C5H7O2) (cod is 1,5-cyclooctadiene, C8H12)", "ωB97M-V": 143.4, "PW6B95-D3(BJ)": 141.9, "PBE0-D3(BJ)": 146.8, "r²SCAN-D4": 160.3}, {"member": "Ru(acac)2(CO)2 + Si2H6 → RuH(acac)(CO)2 + CH3C(O)CHC(CH3)OSiH2SiH3 (acac is acetylacetonate, C5H7O2)", "note": "Its own record has doubts.", "ωB97M-V": 30.4, "PW6B95-D3(BJ)": 21.7, "PBE0-D3(BJ)": 22.4, "r²SCAN-D4": 40.3}], "agreement": {"margin": 4.0, "all methods": {"on_each_member's_sign": {"agree": 11, "disagree": 0}, "on_each_pair's_order": {"agree": 50, "disagree": 1, "too_close_to_tell": 4}}, "PW6B95-D3(BJ) against ωB97M-V": {"on_each_member's_sign": {"agree": 11, "disagree": 0}, "on_each_pair's_order": {"agree": 53, "disagree": 0, "too_close_to_tell": 2}, "mean_difference": 1.01, "mean_absolute_difference_as_percent_of_the_mean_size": 3.5, "mean_absolute_difference_in_changes_between_members_as_percent_of_their_mean_size": 11.8}, "PBE0-D3(BJ) against ωB97M-V": {"on_each_member's_sign": {"agree": 11, "disagree": 0}, "on_each_pair's_order": {"agree": 53, "disagree": 0, "too_close_to_tell": 2}, "mean_difference": 5.45, "mean_absolute_difference_as_percent_of_the_mean_size": 6.1, "mean_absolute_difference_in_changes_between_members_as_percent_of_their_mean_size": 14.0}, "r²SCAN-D4 against ωB97M-V": {"on_each_member's_sign": {"agree": 11, "disagree": 0}, "on_each_pair's_order": {"agree": 51, "disagree": 1, "too_close_to_tell": 3}, "mean_difference": 17.3, "mean_absolute_difference_as_percent_of_the_mean_size": 15.3, "mean_absolute_difference_in_changes_between_members_as_percent_of_their_mean_size": 16.9}}}, {"quantity": "the enthalpy of the fastest path's highest saddle over the free reactants at 298 K, in kJ/mol", "methods_and_checks": ["Single points in def2-TZVPD in PySCF, on ωB97X-D3(BJ) structures (or in a few cases ωB97X-V's) that the learned potential OrbMol-v2 proposed, with harmonic thermal terms. Each is one reaction of free molecules in the gas, which was listed by rule, and the pair may react faster in another way. Against measurements on small molecules, ωB97M-V missed three of our five marks. Its reaction enthalpies are off by 7 kJ/mol on average (8%) in 27 cases with no transition metal, which passed, and by 20 (24%) in 14 with one, which missed. Its 16 rates of abstraction are off threefold on average, which passed. Its 12 other rates are off twentyfold, and their changes between like cases by 106%, which missed. The worst are its only two of transition metals: Ti(NMe2)4 with NH3 is ten million times too slow, for no known reason, and Fe(CO)4 with H2, which changes spin, 20,000 times too fast. Its 20 activation energies are off by 7 kJ/mol (42%), which missed. In that order CCSD(T), which lacks that Ti case, is off by 6%, 16%, elevenfold, eightfold and 21%. Four more cases have no calculated rate. Nearly all the rates are of silanes and germanes, and none is of Mo, W, Ru, Rh or Ir, nor of an exchange between centres, a silylation, an addition to an oxo or a transfer of O."], "members": [{"member": "Co(acac)2 + Si2H6 → CoH(acac) + CH3C(O)CHC(CH3)OSiH2SiH3 (acac is acetylacetonate, C5H7O2) (Co(acac)2 as a quartet) (CoH(acac) as a quartet)", "ωB97M-V": 73.9, "PW6B95-D3(BJ)": 69.6, "PBE0-D3(BJ)": 72.6, "r²SCAN-D4": 68.3}, {"member": "Cu(acac)2 + Si2H6 → CuH(acac) + CH3C(O)CHC(CH3)OSiH2SiH3 (acac is acetylacetonate, C5H7O2)", "note": "Its own record has doubts.", "ωB97M-V": 79.1, "PW6B95-D3(BJ)": 71.5, "PBE0-D3(BJ)": 76.4, "r²SCAN-D4": 73.8}, {"member": "Ir(acac)(CO)2 + Si2H6 → IrH(CO)2 + CH3C(O)CHC(CH3)OSiH2SiH3 (acac is acetylacetonate, C5H7O2)", "ωB97M-V": 88.5, "PW6B95-D3(BJ)": 93.2, "PBE0-D3(BJ)": 92.0, "r²SCAN-D4": 92.3}, {"member": "Ir(acac)(cod) + Si2H6 → IrH(cod) + CH3C(O)CHC(CH3)OSiH2SiH3 (acac is acetylacetonate, C5H7O2) (cod is 1,5-cyclooctadiene, C8H12)", "ωB97M-V": 68.4, "PW6B95-D3(BJ)": 69.7, "PBE0-D3(BJ)": 70.6, "r²SCAN-D4": 71.3}, {"member": "MoO2(acac)2 + Si2H6 → MoH(O)2(acac) + CH3C(O)CHC(CH3)OSiH2SiH3 (acac is acetylacetonate, C5H7O2)", "note": "Its own record has doubts.", "ωB97M-V": 128.8, "PW6B95-D3(BJ)": 120.1, "PBE0-D3(BJ)": 124.5, "r²SCAN-D4": 132.2}, {"member": "Pt(acac)2 + Si2H6 → PtH(acac) + CH3C(O)CHC(CH3)OSiH2SiH3 (acac is acetylacetonate, C5H7O2)", "note": "Its own record has doubts.", "ωB97M-V": 93.2, "PBE0-D3(BJ)": 90.3, "r²SCAN-D4": 87.1}, {"member": "Rh(C2H4)2(acac) + Si2H6 → RhH(C2H4)2 + CH3C(O)CHC(CH3)OSiH2SiH3 (acac is acetylacetonate, C5H7O2)", "ωB97M-V": 83.5, "PW6B95-D3(BJ)": 76.9, "PBE0-D3(BJ)": 78.0, "r²SCAN-D4": 79.5}, {"member": "Rh(acac)(cod) + Si2H6 → RhH(cod) + CH3C(O)CHC(CH3)OSiH2SiH3 (acac is acetylacetonate, C5H7O2) (cod is 1,5-cyclooctadiene, C8H12)", "ωB97M-V": 77.3, "PW6B95-D3(BJ)": 71.6, "PBE0-D3(BJ)": 72.4, "r²SCAN-D4": 74.8}, {"member": "Ru(acac)2(CO)2 + Si2H6 → RuH(acac)(CO)2 + CH3C(O)CHC(CH3)OSiH2SiH3 (acac is acetylacetonate, C5H7O2)", "note": "Its own record has doubts.", "ωB97M-V": 100.9, "PW6B95-D3(BJ)": 98.4, "PBE0-D3(BJ)": 98.4, "r²SCAN-D4": 114.8}], "agreement": {"margin": 4.0, "all methods": {"on_each_member's_sign": {"agree": 9, "disagree": 0}, "on_each_pair's_order": {"agree": 28, "disagree": 1, "too_close_to_tell": 7}}, "PBE0-D3(BJ) against ωB97M-V": {"on_each_member's_sign": {"agree": 9, "disagree": 0}, "on_each_pair's_order": {"agree": 29, "disagree": 0, "too_close_to_tell": 7}, "mean_difference": -2.04, "mean_absolute_difference_as_percent_of_the_mean_size": 3.8, "mean_absolute_difference_in_changes_between_members_as_percent_of_their_mean_size": 17.5}, "r²SCAN-D4 against ωB97M-V": {"on_each_member's_sign": {"agree": 9, "disagree": 0}, "on_each_pair's_order": {"agree": 30, "disagree": 1, "too_close_to_tell": 5}, "mean_difference": 0.0556, "mean_absolute_difference_as_percent_of_the_mean_size": 6.0, "mean_absolute_difference_in_changes_between_members_as_percent_of_their_mean_size": 36.4}, "PW6B95-D3(BJ) against ωB97M-V": {"on_each_member's_sign": {"agree": 8, "disagree": 0}, "on_each_pair's_order": {"agree": 22, "disagree": 0, "too_close_to_tell": 6}, "mean_difference": -3.68, "mean_absolute_difference_as_percent_of_the_mean_size": 5.9, "mean_absolute_difference_in_changes_between_members_as_percent_of_their_mean_size": 25.5}}}]}